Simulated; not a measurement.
{"subject": "Segregation of Pt to the Σ3 (112)[1-10] symmetric tilt boundary of Mo (bcc)", "series": ["Guests at the Σ3 (112)[1-10] symmetric tilt boundary of Mo (bcc), in which the guest changes", "Pt at the grain boundaries of Mo (bcc), in which the boundary changes", "Pt at the Σ3 (112)[1-10] symmetric tilt boundary of bcc metals, in which the host changes"], "method": "Plane-wave PAW r²SCAN, at a cutoff of 570 eV, with no spin–orbit coupling, zero-point energy or entropy. The periodic cell has 120 sites and one guest for every 0.73 nm² of the boundary, 8.9 Å from its images. Its size is fixed, and its second boundary, whose atoms are held, is 12.9 Å away. The learned potential PET-MAD proposed forms at the boundary from 18 starts. r²SCAN relaxed 3 of those forms, mostly the likeliest to be lowest. The perfect crystal, in a cell of 128 sites, was searched likewise. The starts had the guest both on sites and in holes, and an atom that it replaces goes to the perfect crystal. A guest beside a vacancy wasn't tried, and a large one may lie lower there. Relaxations ran to 0.015 eV/Å, looser than the program's default, on 6 k-points with a Gaussian smearing of 0.25 eV. Each energy is a single point on 30 k-points, at a smearing of 0.15 eV, with a search for lower electronic states, extrapolated to no smearing. In those the program solves a few k-points and interpolates to the rest, which isn't its default, and the search's trials take a coarser mesh. The other cells' meshes are about as dense. The other methods are such single points on r²SCAN's lowest structures, scaled to their own volume of Mo: PBEsol (330 eV, lengths × 0.9932) and RPBE (330 eV, lengths × 1.008). Neighbours are an element's atoms up to 1.25 times as far as its nearest. A segregation energy is a form's energy less that of the guest's lowest form in the perfect crystal, so a negative one means that the boundary binds it. Whether the guest would dissolve or precipitate isn't tested.", "known_errors": "In our tests on 14 cases in metals, twice the area moved the lowest segregation energy by 0.04 eV on average (6% of the mean size, and at most 0.20 eV), and the change in the work of separation by 0.05 eV on average (5% of the mean size, and at most 0.39 eV). Harder searches on other potentials found a form over 0.05 eV lower, in the bulk or at the boundary, in none of 40 random cases, and on the faces in 1 of 40.", "lab_check": "This sort missed its lab check, of segregation energies in metals. Differences between guests' enthalpies in one metal were off by 0.43 eV, or 139% of their measured size. The median of three of our higher-energy boundaries stood for a polycrystal. Ours is the lowest site's energy at 0 K, while a measurement is made hot, and averages over many sites.", "clean_boundary": {"method": "r²SCAN", "crystal": "bcc", "sigma": 3, "disorientation_deg": 60.0, "energy_J_m2": 0.627, "excess_volume_A": 0.07, "work_of_separation_J_m2": 5.64, "roomiest_hole_radius_A": 1.95, "roomiest_hole_radius_in_the_bulk_A": 1.76, "repeat_in_coincidence_cells": 1, "found_by": "A search of 3,682 trials on interatomic potentials, ranked by the learned PET-MAD, varied the grains' slide, the boundary's number of atoms and its repeat, at the crystal's composition. r²SCAN relaxed the lowest candidates, and this is the lowest of those that ended soundly, or the simplest that ties with it."}, "in_the_perfect_crystal": [{"form": "in place of Mo", "r²SCAN": {"site_without_the_guest": {"neighbours": "14 Mo at a mean 2.91 Å", "Voronoi_volume_A3": 15.6}, "guest_to_neighbours_A": {"Mo": [2.78, 2.78, 2.78, 2.78, 2.78, 2.78, 2.78, 2.79, 3.1, 3.1, 3.1, 3.1, 3.1, 3.1]}, "guest_Voronoi_volume_A3": 16.1, "largest_move_of_the_host_A": 0.06, "guest_Bader_charge_e": -1.36}}], "at_the_boundary": [{"form": "in place of Mo, 1.4 Å from the plane", "such_places_per_nm2": 16.45, "r²SCAN": {"site_without_the_guest": {"neighbours": "13 Mo at a mean 2.89 Å", "Voronoi_volume_A3": 15.9}, "guest_to_neighbours_A": {"Mo": [2.7, 2.73, 2.73, 2.75, 2.76, 2.81, 2.85, 2.85, 3.04, 3.07, 3.07, 3.1, 3.11]}, "guest_Voronoi_volume_A3": 16.1, "largest_move_of_the_host_A": 0.11, "guest_Bader_charge_e": -1.35, "segregation_energy_eV": -0.62}}, {"form": "in place of Mo, on the plane (the roomiest site)", "such_places_per_nm2": 8.22, "r²SCAN": {"site_without_the_guest": {"neighbours": "14 Mo at a mean 2.94 Å", "Voronoi_volume_A3": 16.2}, "guest_to_neighbours_A": {"Mo": [2.75, 2.75, 2.76, 2.8, 2.8, 2.81, 2.81, 2.86, 3.08, 3.08, 3.08, 3.08, 3.22, 3.23]}, "guest_Voronoi_volume_A3": 16.4, "largest_move_of_the_host_A": 0.14, "guest_Bader_charge_e": -1.35, "segregation_energy_eV": -0.57}}, {"form": "in place of Mo, 2.6 Å from the plane (the tightest site)", "such_places_per_nm2": 16.45, "r²SCAN": {"site_without_the_guest": {"neighbours": "14 Mo at a mean 2.91 Å", "Voronoi_volume_A3": 15.6}, "guest_to_neighbours_A": {"Mo": [2.75, 2.77, 2.77, 2.78, 2.78, 2.79, 2.8, 2.82, 3.05, 3.05, 3.09, 3.12, 3.12, 3.18]}, "guest_Voronoi_volume_A3": 16.1, "largest_move_of_the_host_A": 0.06, "guest_Bader_charge_e": -1.35, "segregation_energy_eV": -0.13}}], "lowest_form": {"segregation_energy_eV": {"r²SCAN": -0.62, "PBEsol": -0.6, "RPBE": -0.58}, "agreement": "The methods agree on the sign. In r²SCAN, PBEsol and RPBE the boundary binds the guest. They span 0.04 eV, or 6% of the largest."}, "cohesion": {"method": "The cell is parted at the weakest cut that was found for the clean boundary (others may be as weak) by 13 Å of vacuum, with a dipole correction, and relaxed. The change in the work of separation is the guest's energy on the faces less that in its lowest form at the boundary (Rice and Wang's measure), so a positive one strengthens it and a negative one embrittles it. This is ideal brittle parting, with no plasticity, and it matters only as far as the guest gathers there. r²SCAN relaxed 2 of the potential's forms on the faces.", "lab_check": "This sort passed its lab check, of the sign of a guest's effect on cohesion in metals. Most of those measurements are loose, and the size of the change is unchecked.", "with_the_guest_in_its_lowest_form_on_or_just_under_either_face": {"form": "in place of Mo, in the outermost plane of a face", "r²SCAN": {"site_without_the_guest": {"neighbours": "8 Mo at a mean 2.80 Å"}, "guest_to_neighbours_A": {"Mo": [2.57, 2.7, 2.71, 2.75, 2.82, 2.97, 2.97, 3.05]}, "largest_move_of_the_host_A": 0.12, "guest_Bader_charge_e": -1.22, "change_in_work_function_eV": 0.15, "segregation_energy_eV": -1.32}, "change_in_work_of_separation_eV_per_guest": {"r²SCAN": -0.71, "PBEsol": -0.64, "RPBE": -0.73}, "at_this_coverage": {"r²SCAN": {"J_m2": -0.16, "percent_of_the_clean_work": -2.8}}, "agreement": "The methods agree on the sign. In r²SCAN, PBEsol and RPBE it lowers the work of separation of the boundary. They span 0.09 eV, or 12% of the largest."}, "with_the_guest_left_where_that_cut_finds_it": "the same form"}, "structure": {"about": "The lowest form at the boundary, relaxed in r²SCAN, in Å, from the guest outwards. The boundary is normal to z.", "cell": [[8.912, 0.0, 0.0], [4.456, 8.186, 0.0], [0.0, 0.0, 25.87]], "atoms": "Pt 0.00 0.00 0.00; Mo 0.00 -0.13 2.69; Mo -2.26 0.88 -1.24; Mo 2.26 0.88 -1.24; Mo 0.00 -0.97 -2.57; Mo 0.00 2.76 0.03; Mo 0.00 -2.81 0.05; Mo -2.24 -1.06 1.42; Mo 2.23 -1.06 1.42; Mo 0.00 1.75 -2.48; Mo 2.17 1.70 1.34; Mo -2.18 1.70 1.34; Mo -2.18 -1.85 -1.20; Mo 2.19 -1.85 -1.20; Mo 0.00 2.63 2.75; Mo 0.00 -2.86 2.75; Mo -2.22 -0.05 -3.80; Mo -2.22 3.59 -1.23; Mo 2.23 3.59 -1.23; Mo 2.23 -0.05 -3.80; Mo 0.00 -3.69 -2.50; Mo -4.46 -0.03 0.00; Mo 2.23 -3.76 1.40; Mo -2.23 -3.76 1.40; Mo -2.22 0.79 3.99; Mo 2.22 0.79 3.99; Mo -2.23 -1.94 3.98; Mo 2.23 -1.94 3.98; Mo -2.22 2.68 -3.79; Mo 2.23 2.68 -3.79; Mo 0.00 0.85 -5.09; Mo 4.46 2.68 0.04; Mo -4.45 -0.95 -2.52; Mo -2.23 -2.78 -3.80; Mo 2.24 -2.78 -3.80; Mo -4.46 -0.12 2.71; Mo -4.46 -2.72 0.03; Mo 0.00 -1.03 5.28; Mo 4.46 1.79 -2.54; Mo 0.00 -1.88 -5.10; Mo 0.00 1.70 5.27; Mo -2.23 3.51 3.99; Mo 2.23 3.51 3.99; Mo 4.46 2.59 2.72; Mo -4.46 -2.86 2.74; Mo 0.00 3.57 -5.07; Mo -4.45 -3.66 -2.50; Mo 0.00 -3.75 5.28; Mo 4.46 0.85 -5.09; Mo -2.23 -0.98 -6.38; Mo 2.23 -0.98 -6.38; Mo -2.22 -0.11 6.55; Mo 2.23 -0.11 6.55; Mo -4.45 -1.01 5.27; Mo -2.22 1.75 -6.38; Mo 2.23 1.75 -6.38; Mo -4.45 -1.88 -5.09; Mo 4.46 1.70 5.27; Mo -2.23 2.62 6.56; Mo 2.23 2.62 6.56; Mo -2.23 -2.84 6.55; Mo 2.23 -2.84 6.55; Mo 4.46 3.58 -5.09; Mo 0.00 -0.08 -7.66; Mo -2.22 -3.71 -6.38; Mo 2.23 -3.71 -6.38; Mo -4.45 -3.75 5.28; Mo 0.00 0.80 7.84; Mo 0.00 -1.92 7.84; Mo 0.00 2.65 -7.66; Mo 0.00 -2.81 -7.66; Mo 0.00 3.53 7.84; Mo -4.45 -0.08 -7.66; Mo 4.46 0.80 7.84; Mo -4.45 -1.92 7.84; Mo 4.46 2.65 -7.66; Mo -2.22 0.84 -8.95; Mo 2.23 0.84 -8.95; Mo -4.45 -2.81 -7.66; Mo -2.22 -1.89 -8.95; Mo 2.24 -1.89 -8.95; Mo -2.22 -1.01 9.13; Mo 2.23 -1.01 9.13; Mo -2.22 1.71 9.13; Mo 2.23 1.72 9.13; Mo 4.46 3.53 7.84; Mo -2.22 3.57 -8.95; Mo 2.23 3.57 -8.95; Mo -2.22 -3.74 9.13; Mo 2.23 -3.74 9.13; Mo 0.01 -1.00 -10.20; Mo 0.01 1.73 -10.20; Mo 0.00 -0.10 10.41; Mo 0.00 2.63 10.41; Mo 0.00 -2.83 10.41; Mo 0.01 -3.72 -10.20; Mo -4.45 -1.00 -10.20; Mo 4.46 1.73 -10.20; Mo -4.45 -0.10 10.41; Mo 4.46 2.62 10.41; Mo -4.45 -2.83 10.41; Mo -4.45 -3.72 -10.20; Mo -2.22 -0.07 -11.56; Mo 2.24 -0.07 -11.56; Mo -2.22 0.83 11.70; Mo 2.23 0.83 11.70; Mo -2.22 -1.90 11.70; Mo 2.23 -1.90 11.70; Mo -2.22 2.66 -11.56; Mo 2.24 2.66 -11.56; Mo -2.22 -2.80 -11.56; Mo 2.24 -2.80 -11.56; Mo -2.22 3.55 11.70; Mo 2.23 3.55 11.70; Mo 0.01 -1.00 -12.92; Mo 0.01 1.73 -12.92; Mo 0.01 -3.72 -12.92; Mo -4.45 -1.00 -12.92; Mo 4.46 1.73 -12.92; Mo -4.45 -3.72 -12.92"}, "run_times": ["relaxations with the learned potential PET-MAD, which propose the guest's sites, 3 runs (120 to 128 atoms): 104 to 190 s each on 16 vCPUs (AMD EPYC).", "r²SCAN relaxation, 6 runs (120 to 129 atoms): 215 to 1,170 s each on 8 vCPUs (AMD EPYC, Intel Xeon).", "r²SCAN single point, with a search for lower electronic states, in the DFT code, 2 runs (128 atoms): 343 to 772 s each on 16 vCPUs (AMD EPYC).", "PBEsol stresses of the perfect crystal, for its lattice, in the DFT code (1 atoms): 5 s on 16 vCPUs (AMD EPYC).", "PBEsol single point, with a search for lower electronic states, in the DFT code, 6 runs (120 to 128 atoms): 20 to 34 s each on one H100.", "RPBE stresses of the perfect crystal, for its lattice, in the DFT code (1 atoms): 4 s on 16 vCPUs (AMD EPYC).", "RPBE single point, with a search for lower electronic states, in the DFT code, 6 runs (120 to 128 atoms): 15 to 29 s each on one H100.", "r²SCAN relaxation, in which at least one calculation stopped for want of memory, 3 runs: 487 to 830 s each on 8 vCPUs (Intel Xeon).", "r²SCAN relaxation, 2 runs (120 atoms): 750 to 1,738 s each on 16 vCPUs (Intel Xeon).", "r²SCAN relaxation, 4 runs (120 to 121 atoms): 19 to 28 s each on one H100.", "r²SCAN single point, with a search for lower electronic states, in the DFT code, 2 runs (120 atoms): 46 to 80 s each on one H200.", "r²SCAN single point, with a search for lower electronic states, in the DFT code, 5 runs (120 to 121 atoms): 52 to 95 s each on one H100.", "r²SCAN relaxation (120 atoms): 17 s on one H200."]}